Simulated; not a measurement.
{"property": "nucleation of a metal on a surface: a small cluster, flat against heaped", "metal": "Ag", "atoms": 6, "substrate": "Mo(110)", "series": ["Ag clusters on Mo(110), by the number of atoms", "Clusters of 6 atoms on Mo(110), by the metal", "Clusters of 6 Ag atoms, by the substrate"], "slab": "The slab was cut from the bulk crystal, and its lowest 48 atoms are held. Its cell has 96 atoms.", "method": "Plane-wave PAW DFT, with a dipole correction, a 3×3 k-mesh and 0.15 eV of Gaussian smearing, from which the energies are extrapolated to none. r²SCAN+rVV10 (cutoff 450 eV) chose the structures. RPBE (420 eV) and PBEsol (420 eV) relaxed those again wherever they give a value, with no wider search. Each of these has its own lattice constant. In the DFT code each final energy had a search for lower electronic states with collinear spins, which doesn't try every magnetic order. There is no spin–orbit, zero-point or thermal term, and no vibrations were calculated. The free atom is in each method's lowest state, which needn't be the real atom's.", "search": "The learned potentials PET-MAD-S v1.6.0 and PET-OMat-S v1.0.0 (with D3) relaxed 200 random, grown and altered starts, and any that split or came within 4.3 Å of its periodic image was dropped. r²SCAN+rVV10 at 450 eV on a 2×2 k-mesh shifted off Γ began to relax 20 of their low structures, and went on with 8, of which 4 had the full settings. A potential also chose some of the relaxations' steps, but every structure here ends on DFT's own forces (at most 0.06 eV/Å, or 0.08 in the other relaxed methods).", "definitions": "A cluster is heaped if an atom sits on top of others, or stands over 1.2 Å above one and clearly further from the slab, so an upright one counts. Any other is called flat, and can be tilted, puckered or even three-dimensional. Either may be a saddle. One under which a bond of the slab has parted counts apart, as reacted. Reactions, alloying and defects weren't searched for. But for their difference, the energies are of the lower of flat and heaped, and a positive binding is a gain.", "known_errors": "This method missed our own marks against measurements. In r²SCAN+rVV10, dimers' binding on metals had a median error of 47% (0.09 eV; always guessing the measured median gives 34%), too strong in 6 of 14, with the right sign in 10 of 11 changes over 0.1 eV. Lone atoms' binding, nearly all on metals, had a median error of 26% (0.53 eV; always guessing the measured median gives 15%), too strong in 21 of 26, with the right sign in 48 of 62 changes over 0.1 eV. Whether the flat cluster of six is the lower gave the observed wetting in 50 of 59 pairs, and wrongly said 'wets' in 9 and 'does not wet' in 0, while guessing that metals alone are wetted gets 50. No nitride, silica or passivated face was among these. A search of twice the effort from another seed, on 25 random pairs of this sort, ended over 0.1 eV lower for 8 of 129 structures and as much higher for 1 (by at most 1.2 eV, or 11% of that one's binding against free atoms). It found 6 forms that the first hadn't, and missed 3. With a denser mesh (and a metal one layer thicker) or a wider sheet, the binding per atom of 12 clusters of four against free atoms moved by at most 0.09 eV (2%). Heaped less flat moved by at most 0.11 eV (10% of its mean size), but for one case whose new search missed the lowest heap, by 2.0 eV.", "energies_eV": {"heaped less flat, for the whole cluster (positive if flat is lower)": {"r²SCAN+rVV10": 0.97, "RPBE": 0.75, "PBEsol": 0.98}, "binding per atom, against lone adatoms": {"r²SCAN+rVV10": 0.19, "RPBE": 0.06, "PBEsol": 0.2}, "binding of the last atom, against a lone adatom": {"r²SCAN+rVV10": 0.3, "RPBE": 0.11, "PBEsol": 0.3}, "energy per atom over the bulk metal": {"r²SCAN+rVV10": -0.09, "RPBE": -0.3, "PBEsol": -0.16}, "binding per atom, against free atoms": {"r²SCAN+rVV10": 3.26, "RPBE": 2.32, "PBEsol": 3.25}, "binding against two clusters, of 4 and 2 atoms": {"r²SCAN+rVV10": 0.46, "RPBE": 0.16, "PBEsol": 0.46}, "binding against two clusters, of 3 and 3 atoms": {"r²SCAN+rVV10": 0.5, "RPBE": 0.2, "PBEsol": 0.49}}, "agreement_on_the_sign": {"heaped less flat, for the whole cluster (positive if flat is lower)": "all 3 methods agree", "binding per atom, against lone adatoms": "all 3 methods agree"}, "structures_in_r²SCAN+rVV10": {"surface_cell_ang": [[10.89, -7.7], [7.26, 10.27]], "flat": {"shape": "planar", "raised_atoms": 0, "distances_between_neighbours_ang": [2.84, 2.84, 2.84, 2.84, 2.92, 2.92, 2.96, 3.02, 3.02], "each_atom's_nearest_in_the_slab_ang": ["Mo 2.75, Mo 2.82, Mo 2.99", "Mo 2.72, Mo 2.81, Mo 3.06", "Mo 2.81, Mo 2.88", "Mo 2.75, Mo 2.82, Mo 3.00", "Mo 2.72, Mo 2.81, Mo 3.08", "Mo 2.73, Mo 2.84"], "heights_over_the_clean_slab's_highest_atom_but_H_ang": [2.28, 2.25, 2.37, 2.28, 2.25, 2.27], "largest_move_of_a_slab_atom_but_H_ang": 0.09, "bader_charge_e": -1.3, "atoms'_Hirshfeld_moments_muB": [0.0, 0.0, 0.0, 0.0, 0.0, 0.0], "moment_of_the_cell_muB": 0.0, "work_function_eV": 4.24, "binding_within_the_cluster_lifted_off_and_frozen_eV": 8.43, "binding_of_that_frozen_cluster_to_the_slab_eV": 11.15, "distance_to_its_periodic_image_ang": 8.3, "atoms_from_its_middle_ang": ["Ag 2.58 -0.63 0.00", "Ag 0.73 -3.01 -0.03", "Ag -0.25 -0.35 0.08", "Ag -1.45 2.23 0.00", "Ag -3.08 -0.31 -0.03", "Ag 1.46 2.07 -0.02"], "nearest_slab_atoms_ang": ["Mo -2.12 0.86 -2.29", "Mo 1.50 -1.70 -2.29", "Mo 0.60 0.87 -2.31", "Mo -3.98 -1.73 -2.29", "Mo -0.33 -4.31 -2.29", "Mo -0.29 3.48 -2.25", "Mo 3.36 0.90 -2.25", "Mo 2.44 3.47 -2.29", "Mo -1.25 -1.75 -2.21", "Mo 4.23 -1.70 -2.25", "Mo -3.03 3.43 -2.25", "Mo 2.41 -4.28 -2.25", "Mo -4.86 0.86 -2.25"]}, "heaped": {"shape": "three-dimensional", "raised_atoms": 1, "distances_between_neighbours_ang": [2.66, 2.68, 2.79, 2.82, 2.85, 2.86, 2.88, 2.91, 2.99, 3.1, 3.43], "each_atom's_nearest_in_the_slab_ang": ["Mo 2.72, Mo 2.82, Mo 3.08", "Mo 2.78, Mo 2.88, Mo 3.16", "Mo 4.32", "Mo 2.73, Mo 2.89, Mo 2.99", "Mo 2.80, Mo 2.84, Mo 3.02", "Mo 2.72, Mo 2.81"], "heights_over_the_clean_slab's_highest_atom_but_H_ang": [2.24, 2.35, 4.31, 2.29, 2.33, 2.25], "largest_move_of_a_slab_atom_but_H_ang": 0.07, "bader_charge_e": -1.08, "atoms'_Hirshfeld_moments_muB": [0.0, 0.0, 0.0, 0.0, 0.0, 0.0], "moment_of_the_cell_muB": 0.0, "work_function_eV": 4.3, "binding_within_the_cluster_lifted_off_and_frozen_eV": 8.3, "binding_of_that_frozen_cluster_to_the_slab_eV": 10.31, "distance_to_its_periodic_image_ang": 8.1, "atoms_from_its_middle_ang": ["Ag -1.01 -2.02 -0.39", "Ag -1.76 0.73 -0.28", "Ag -0.07 -0.59 1.68", "Ag 1.11 0.68 -0.34", "Ag 1.84 -2.01 -0.30", "Ag -0.11 3.22 -0.38"], "nearest_slab_atoms_ang": ["Mo -1.96 -3.18 -2.65", "Mo -1.03 2.01 -2.64", "Mo 1.74 2.04 -2.61", "Mo 0.78 -3.19 -2.60", "Mo 0.81 4.60 -2.64", "Mo -0.11 -0.58 -2.64", "Mo 2.64 -0.55 -2.59", "Mo -2.85 -0.61 -2.58", "Mo 3.49 -3.12 -2.57", "Mo -1.92 4.56 -2.59", "Mo -3.70 1.97 -2.57"]}}, "lone_adatom": {"binding_against_the_free_atom_eV": {"r²SCAN+rVV10": 3.07, "RPBE": 2.25, "PBEsol": 3.04}, "in_r²SCAN+rVV10": {"each_atom's_nearest_in_the_slab_ang": ["Mo 2.73, Mo 2.73, Mo 3.09, Mo 3.10"], "heights_over_the_clean_slab's_highest_atom_but_H_ang": [2.19], "largest_move_of_a_slab_atom_but_H_ang": 0.04, "bader_charge_e": -0.24, "atoms'_Hirshfeld_moments_muB": [0.0], "moment_of_the_cell_muB": 0.0, "work_function_eV": 4.55}}, "free_atom's_unpaired_electrons": {"r²SCAN+rVV10": 1.0, "RPBE": 1.0, "PBEsol": 1.0}, "bulk_metal_cohesive_energy_eV": {"r²SCAN+rVV10": 3.17, "RPBE": 2.02, "PBEsol": 3.09}, "clean_slab_in_r²SCAN+rVV10": {"work_function_eV": 4.75}, "other_runs": "Those of the lone adatom, the clean slab and the other references are in this pair's record of two atoms, and each smaller cluster's in its own.", "run_times": ["search for a cluster's structures on the learned potential PET-MAD-S v1.6.0 (102 atoms): 571 s on 8 vCPUs (AMD EPYC).", "search for a cluster's structures on the learned potential PET-OMat-S v1.0.0 (102 atoms): 295 s on 8 vCPUs (AMD EPYC).", "r²SCAN+rVV10 points of a first look at a cluster (first steps chosen on PET-MAD-S v1.6.0, corrected to them), in the DFT code, 9 runs (102 atoms): 160 to 415 s each on 8 vCPUs (AMD EPYC, AMD EPYC 9755).", "r²SCAN+rVV10 points of a first look at a cluster (first steps chosen on PET-OMat-S v1.0.0, corrected to them), in the DFT code, 11 runs (102 atoms): 152 to 442 s each on 8 vCPUs (AMD EPYC, AMD EPYC 9755).", "r²SCAN+rVV10 points that relax a cluster (first steps chosen on PET-MAD-S v1.6.0, corrected to them), in the DFT code, 3 runs (102 atoms): 170 to 227 s each on 8 vCPUs (AMD EPYC 9755).", "r²SCAN+rVV10 points that relax a cluster (first steps chosen on PET-OMat-S v1.0.0, corrected to them), in the DFT code (102 atoms): 779 s on 8 vCPUs (AMD EPYC 9755).", "r²SCAN+rVV10 points that relax a cluster, with the search for lower states (first steps chosen on PET-OMat-S v1.0.0, corrected to them), in the DFT code (102 atoms): 1,086 s on 32 vCPUs (AMD EPYC 9755).", "r²SCAN+rVV10 points that relax a cluster, with the search for lower states (first steps chosen on PET-MAD-S v1.6.0, corrected to them), in the DFT code, 3 runs (102 atoms): 1,139 to 1,993 s each on 32 vCPUs (AMD EPYC 9755, Intel Xeon).", "RPBE points that relax a cluster, with the search for lower states (first steps chosen on PET-OMat-S v1.0.0, corrected to them), in the DFT code (102 atoms): 431 s on 32 vCPUs (AMD EPYC 9755).", "PBEsol points that relax a cluster, with the search for lower states (first steps chosen on PET-OMat-S v1.0.0, corrected to them), in the DFT code (102 atoms): 817 s on 32 vCPUs (Intel Xeon).", "r²SCAN+rVV10 single points of a cluster lifted off its slab, with the search for lower states, in the DFT code, 2 runs (6 atoms): 99 to 152 s each on 8 vCPUs (AMD EPYC 9755).", "RPBE points that relax a cluster, with the search for lower states (first steps chosen on PET-MAD-S v1.6.0, corrected to them), in the DFT code (102 atoms): 260 s on 32 vCPUs (AMD EPYC).", "PBEsol points that relax a cluster, with the search for lower states (first steps chosen on PET-MAD-S v1.6.0, corrected to them), in the DFT code (102 atoms): 746 s on 32 vCPUs (Intel Xeon)."]}